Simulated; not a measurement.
{"material": "Pnma SrZnO₂(101) on P-4m2 InGaSb₂(100) [zincblende (110)]", "family": "junctions of semiconductors and insulators", "design": {"substrate": "InGaSb2", "film": "SrZnO2", "fit": 1}, "method": "One abrupt interface between two stoichiometric slabs in vacuum, at 0 K, with the film strained to the substrate. Indices are on the axes of each space group's standard setting. Each crystal was relaxed beforehand in r²SCAN+rVV10 in VASP. The learned potential PET-MAD ranked its faces and endings, and with D3 chose the arrangement, and but for magnetic metals and some other magnets set the film's thinning and inner displacements and each slab's far face, which DFT holds as they are. r²SCAN+rVV10 in our DFT code (PAW, 480 eV, dipole correction) relaxed up to 6 Å on each side of the interface, and the same atoms of each slab alone, for up to three pairs of endings. The values are those of the pair with the highest work of separation less the cost of its two cuts, which is the potential's less what the bare slabs gain in DFT. Band edges are those of the unstrained bulk crystals in HSE06, plus any spin–orbit shift from r²SCAN in VASP, lined up by the atoms' potentials in each slab's middle, and followed to the interface along any field there.", "check_against_measurements": {"summary": "The valence offsets were compared with published measurements on 103 pairs, whatever face was measured, and the conduction offsets on 40, many of them derived from measured gaps. They were 0.91 and 0.93 eV off (root mean square). Half of the valence offsets were within 0.38 eV, but 19 missed by over 1 eV, and the worst by 3.9 eV. Sorted afterwards, those with a face that is said to be made neutral by a partly filled plane, or with a warning of a field, did no better than predicting no change, and those with a gap of over 6 eV were about 1.2 eV off. The work and the dipole are unchecked. About a fifth of the library was added after this comparison: most of its magnets, ordered alloys and semimetals, every crystal of over 24 atoms, and those with Pr, Nd or a noble gas.", "properties": {"valence offset": {"bar": "missed, with a mean error in a change of 0.92 eV, against a bar of 0.35 and 1.76 for predicting no change", "least_change_taken_as_resolved": "0.95 eV"}, "conduction offset": {"bar": "missed, with a mean error in a change of 0.70 eV, against a bar of 0.35 and 1.42 for predicting no change", "least_change_taken_as_resolved": "0.95 eV"}}}, "warnings": ["Under this face, InGaSb₂'s ordered cell has planes with unlike shares of In and Ga, where a random alloy's are alike. So its bare levels and the values belong to this ordering and ending, and needn't be the alloy's.", "InGaSb₂ is a small ordered cell, which stands for a crystal whose mixed atoms are usually disordered. Its gap and band edges may differ from a random one's by a few tenths of an eV.", "Nothing tests how far the two crystals would react in time, or whether this interface could be grown. Other faces, endings or oxygen contents can give very different values."], "caution": "Some of these results are doubtful; see the notes after them.", "substrate": {"formula": "InGaSb2", "space_group": "P-4m2", "lattice_lengths_A": [4.445, 4.445, 6.388], "face": "(100)", "cells_in_the_ending": 1, "outer_planes_before_relaxing": "InSb, GaSb at 2.2 Å", "on_the_relaxed_bare_face": "each element's outermost atom lies at a depth of 0.0 Å for Sb, 0.7 Å for In and 2.4 Å for Ga", "hse06_gap_eV": 0.11, "r2scan_rvv10_gap_without_spin_orbit_coupling_eV": 0.06, "spin_orbit_coupling_included": true, "bare_ionisation_energy_eV": 4.44, "bare_electron_affinity_eV": 4.33}, "film": {"formula": "SrZnO2", "space_group": "Pnma", "lattice_lengths_A": [5.791, 3.333, 11.318], "face": "(101)", "cells_in_the_ending": 1, "outer_planes_before_relaxing": "Zn, SrO₂ at 0.6 Å, ZnO₂ at 1.2 Å, Sr at 1.9 Å", "on_the_relaxed_bare_face": "each element's outermost atom lies at a depth of 0.0 Å for Zn, 0.3 Å for O and 0.4 Å for Sr", "note": "The lattice lengths are the unstrained crystal's, and the bare levels the strained film's.", "hse06_gap_eV": 3.86, "r2scan_rvv10_gap_without_spin_orbit_coupling_eV": 2.74, "spin_orbit_coupling_included": true, "bare_ionisation_energy_eV": 5.45, "bare_electron_affinity_eV": 1.59}, "fit": "2 cells of SrZnO₂(101) on 3 of InGaSb₂(100), with [010] along [001], in 85.2 Å² and 188 atoms; the film is strained by +4.9% and −4.2% in the plane and −1.0% along its normal", "values": {"valence_offset_eV": -1.62, "conduction_offset_eV": 2.13, "work_of_separation_J_per_m2": 0.56, "shortest_distance_across_A": 2.13, "interface_dipole_eV": -0.61, "alignment": "straddling (type I), with the lower conduction edge in InGaSb₂ and the higher valence edge in InGaSb₂"}, "standard_errors": {}, "definitions": {"valence_offset_eV": "The film's valence edge less the substrate's.", "conduction_offset_eV": "The film's conduction edge less the substrate's.", "work_of_separation_J_per_m2": "The energy to part the interface into two relaxed slabs, with the film still strained.", "shortest_distance_across_A": "The shortest distance between an atom of the substrate and one of the film.", "interface_dipole_eV": "How far joining raises the film's levels against the substrate's, from where a common vacuum level puts them."}, "search": ["the learned potential PET-MAD, with D3's dispersion, relaxed 64 placings of 4 pairs of endings, and has a work of separation of 0.58 J/m² for this one", "InGaSb₂ ends, before relaxing and in one cell of its face, in InSb, GaSb at 2.2 Å", "SrZnO₂ ends, before relaxing and in one cell of its face, in Zn, SrO₂ at 0.6 Å, ZnO₂ at 1.2 Å, Sr at 1.9 Å", "InGaSb₂'s indices are on its ordered cell's axes, and its (100) is the (110) face of its parent zincblende"], "other_endings": ["in the same DFT with SrZnO₂ ending in Sr, ZnO₂ at 0.7 Å, SrO₂ at 1.3 Å, Zn at 1.9 Å, which ranks 0.04 J/m² behind: valence offset −1.61 eV, conduction offset +2.13 eV, dipole −0.73 eV and work of separation 0.51 J/m², with a bare ionisation energy of 5.32 eV for SrZnO₂ and O–In nearest across (its joined cell's furthest atom, of Sr, moved 0.78 Å)", "in the same DFT with InGaSb₂ ending in GaSb, InSb at 2.2 Å, which ranks 0.05 J/m² behind: valence offset −1.65 eV, conduction offset +2.09 eV, dipole −0.80 eV and work of separation 0.52 J/m², with a bare ionisation energy of 4.59 eV for InGaSb₂ and O–Ga nearest across (its joined cell's furthest atom, of Ga, moved 0.82 Å)"], "bonding": "shortest distance across 2.13 Å (O–In, the film's atom first); contacts within 1.17 times their covalent radii and 0.7 Å of both atoms' shortest: O–In 1.2 per nm² at 2.13 Å, Zn–Sb 1.2 per nm² at 2.60 Å, Sr–Sb 2.3 per nm² at 3.57–3.60 Å, Sr–In 1.2 per nm² at 3.66 Å", "structure": {"cell_A": [[0.0, 6.388, 0.0], [-13.334, 0.0, 0.0], [0.0, 0.0, 56.0]], "symbols": "Ga Sb In Sb Ga Sb In Sb Ga Sb In Sb Ga Sb In Sb Ga Sb In Sb Ga Sb In Sb Ga Sb In Sb Ga Sb In Sb Ga Sb In Sb Ga Sb In Sb Ga Sb In Sb Ga Sb In Sb Ga Sb In Sb Ga Sb In Sb Ga Sb In Sb Zn Sr O O O O Zn Sr Sr Zn O O O O Sr Zn Zn Sr O O O O Zn Sr Sr Zn O O O O Sr Zn Zn Sr O O O O Zn Sr Sr Zn O O O O Sr Zn Zn Sr O O O O Zn Sr Sr Zn O O O O Sr Zn Zn Sr O O O O Zn Sr Sr Zn O O O O Sr Zn Zn Sr O O O O Zn Sr Sr Zn O O O O Sr Zn Zn Sr O O O O Zn Sr Sr Zn O O O O Sr Zn Zn Sr O O O O Zn Sr Sr Zn O O O O Sr Zn", "substrate_atoms": 60, "positions_from_the_learned_potential_A": [[-6.67, 2.76, 8.01], [-8.89, 1.56, 7.15], [-8.89, 0.08, 9.58], [-6.67, 4.74, 9.74], [-6.67, 3.19, 11.91], [-8.89, 1.71, 11.91], [-8.89, 0.0, 14.13], [-6.67, 4.68, 14.13], [-6.67, 3.19, 16.36], [-8.89, 1.71, 16.36], [-8.89, 0.0, 18.58], [-6.67, 4.68, 18.58], [-6.67, 3.19, 20.8], [-8.89, 1.71, 20.8], [-8.87, 6.39, 23.02], [-6.63, 4.69, 22.98], [-6.55, 3.14, 25.13], [-8.9, 1.82, 25.19], [-8.96, 6.07, 26.92], [-6.67, 4.6, 27.31], [-2.23, 2.76, 8.01], [-4.45, 1.56, 7.15], [-4.44, 0.08, 9.58], [-2.22, 4.74, 9.74], [-2.22, 3.19, 11.91], [-4.44, 1.71, 11.91], [-4.44, 0.0, 14.13], [-2.22, 4.68, 14.13], [-2.22, 3.19, 16.36], [-4.44, 1.71, 16.36], [-4.44, 0.0, 18.58], [-2.22, 4.68, 18.58], [-2.22, 3.19, 20.8], [-4.44, 1.71, 20.8], [-4.43, 0.08, 23.12], [-2.27, 4.69, 23.01], [-2.36, 3.31, 25.3], [-4.41, 1.61, 25.5], [-4.43, 6.2, 27.86], [-2.17, 4.52, 27.67], [-11.11, 2.76, 8.01], [-0.0, 1.56, 7.15], [-13.33, 0.08, 9.58], [-11.11, 4.74, 9.74], [-11.11, 3.19, 11.91], [0.0, 1.71, 11.91], [0.0, 0.0, 14.13], [-11.11, 4.68, 14.13], [-11.11, 3.19, 16.36], [0.0, 1.71, 16.36], [0.0, 0.0, 18.58], [-11.11, 4.68, 18.58], [-11.11, 3.19, 20.8], [0.0, 1.71, 20.8], [-0.04, 0.02, 23.03], [-11.13, 4.73, 22.97], [-11.11, 3.33, 25.22], [-0.05, 1.89, 25.17], [-0.05, 6.0, 26.7], [-11.17, 4.56, 27.59], [-13.1, 1.87, 48.85], [-6.63, 1.87, 48.42], [-1.55, 1.86, 48.31], [-12.06, 3.47, 48.57], [-8.4, 3.47, 48.09], [-4.67, 3.47, 48.14], [-3.44, 1.87, 48.03], [-10.33, 1.87, 47.56], [-1.13, 3.46, 46.48], [-7.99, 3.47, 46.11], [-6.83, 1.87, 45.94], [-3.04, 1.87, 45.94], [-12.68, 1.87, 45.59], [-9.84, 3.46, 45.5], [-4.92, 3.47, 45.42], [-11.79, 3.46, 44.94], [-2.59, 1.86, 44.07], [-9.47, 1.86, 43.54], [-4.55, 1.87, 43.49], [-1.73, 3.46, 43.35], [-11.48, 3.46, 42.99], [-7.54, 3.49, 42.95], [-6.4, 1.89, 42.8], [-0.03, 1.87, 42.31], [-3.88, 3.46, 41.55], [-10.85, 3.45, 41.06], [-9.7, 1.85, 40.9], [-5.77, 1.87, 40.87], [-2.17, 1.88, 40.52], [-12.69, 3.47, 40.37], [-7.77, 3.47, 40.32], [-1.32, 3.48, 39.78], [-5.36, 1.86, 38.97], [-12.24, 1.86, 38.43], [-7.32, 1.87, 38.38], [-4.5, 3.46, 38.24], [-0.91, 3.46, 37.89], [-10.31, 3.49, 37.85], [-9.16, 1.89, 37.69], [-2.8, 1.87, 37.2], [-6.65, 3.46, 36.44], [-0.28, 3.45, 35.95], [-12.47, 1.85, 35.8], [-8.54, 1.87, 35.76], [-4.94, 1.88, 35.41], [-2.12, 3.47, 35.26], [-10.54, 3.47, 35.21], [-4.08, 3.47, 34.7], [-8.18, 1.88, 33.84], [-1.73, 1.88, 33.34], [-10.13, 1.89, 33.26], [-7.23, 3.47, 33.26], [-3.67, 3.47, 32.82], [-13.16, 3.46, 32.86], [-12.0, 1.88, 32.65], [-5.58, 1.9, 32.21], [-9.62, 3.46, 31.19], [-3.17, 3.46, 30.75], [-1.93, 1.88, 30.7], [-11.55, 1.86, 30.7], [-7.81, 1.86, 30.23], [-5.06, 3.46, 30.43], [-13.31, 3.46, 30.26], [-6.81, 3.46, 29.63], [-13.1, 5.06, 48.85], [-6.63, 5.06, 48.42], [-1.55, 5.06, 48.31], [-12.06, 0.27, 48.57], [-8.4, 0.27, 48.09], [-4.67, 0.27, 48.14], [-3.44, 5.06, 48.03], [-10.33, 5.06, 47.56], [-1.13, 0.27, 46.48], [-7.99, 0.27, 46.11], [-6.83, 5.06, 45.94], [-3.04, 5.06, 45.94], [-12.68, 5.06, 45.59], [-9.84, 0.27, 45.5], [-4.92, 0.27, 45.42], [-11.79, 0.27, 44.94], [-2.59, 5.06, 44.07], [-9.47, 5.06, 43.54], [-4.55, 5.06, 43.49], [-1.73, 0.27, 43.35], [-11.48, 0.27, 42.99], [-7.54, 0.29, 42.95], [-6.4, 5.09, 42.8], [-0.03, 5.07, 42.31], [-3.88, 0.27, 41.55], [-10.85, 0.25, 41.06], [-9.7, 5.05, 40.9], [-5.77, 5.07, 40.87], [-2.17, 5.07, 40.52], [-12.69, 0.28, 40.37], [-7.77, 0.28, 40.32], [-1.32, 0.28, 39.78], [-5.36, 5.06, 38.97], [-12.24, 5.06, 38.43], [-7.32, 5.06, 38.38], [-4.5, 0.27, 38.24], [-0.91, 0.27, 37.89], [-10.31, 0.29, 37.85], [-9.16, 5.09, 37.69], [-2.8, 5.07, 37.2], [-6.65, 0.27, 36.44], [-0.28, 0.25, 35.95], [-12.47, 5.05, 35.8], [-8.54, 5.07, 35.76], [-4.94, 5.07, 35.41], [-2.12, 0.28, 35.26], [-10.54, 0.28, 35.21], [-4.09, 0.28, 34.68], [-8.18, 5.06, 33.83], [-1.74, 5.06, 33.34], [-10.13, 5.06, 33.28], [-7.3, 0.28, 33.18], [-3.74, 0.28, 32.75], [-13.14, 0.28, 32.85], [-12.0, 5.05, 32.68], [-5.6, 5.04, 32.19], [-9.63, 0.27, 31.31], [-3.11, 0.3, 30.81], [-1.94, 5.08, 30.78], [-11.53, 5.07, 30.75], [-7.78, 5.07, 30.46], [-4.92, 0.27, 29.9], [-13.3, 0.26, 30.32], [-6.89, 0.25, 29.81]], "relaxed_positions_A": [[-6.67, 2.76, 8.01], [-8.89, 1.56, 7.15], [-8.89, 0.08, 9.58], [-6.67, 4.74, 9.74], [-6.67, 3.19, 11.91], [-8.89, 1.71, 11.91], [-8.89, 0.0, 14.13], [-6.67, 4.68, 14.13], [-6.67, 3.19, 16.36], [-8.89, 1.71, 16.36], [-8.89, 0.0, 18.58], [-6.67, 4.68, 18.58], [-6.67, 3.19, 20.8], [-8.89, 1.71, 20.8], [-8.88, 6.39, 23.03], [-6.63, 4.7, 22.97], [-6.55, 3.16, 25.11], [-8.88, 1.81, 25.21], [-8.96, 6.08, 26.98], [-6.68, 4.57, 27.31], [-2.23, 2.76, 8.01], [-4.45, 1.56, 7.15], [-4.44, 0.08, 9.58], [-2.22, 4.74, 9.74], [-2.22, 3.19, 11.91], [-4.44, 1.71, 11.91], [-4.44, 0.0, 14.13], [-2.22, 4.68, 14.13], [-2.22, 3.19, 16.36], [-4.44, 1.71, 16.36], [-4.44, 0.0, 18.58], [-2.22, 4.68, 18.58], [-2.22, 3.19, 20.8], [-4.44, 1.71, 20.8], [-4.43, 0.07, 23.12], [-2.26, 4.68, 23.01], [-2.34, 3.3, 25.29], [-4.42, 1.61, 25.51], [-4.44, 6.19, 27.86], [-2.19, 4.48, 27.68], [-11.11, 2.76, 8.01], [-0.0, 1.56, 7.15], [-13.33, 0.08, 9.58], [-11.11, 4.74, 9.74], [-11.11, 3.19, 11.91], [0.0, 1.71, 11.91], [0.0, 0.0, 14.13], [-11.11, 4.68, 14.13], [-11.11, 3.19, 16.36], [0.0, 1.71, 16.36], [0.0, 0.0, 18.58], [-11.11, 4.68, 18.58], [-11.11, 3.19, 20.8], [0.0, 1.71, 20.8], [-0.04, 0.02, 23.04], [-11.13, 4.72, 22.97], [-11.1, 3.3, 25.21], [-0.04, 1.85, 25.22], [-0.03, 5.96, 26.75], [-11.15, 4.49, 27.6], [-13.1, 1.87, 48.86], [-6.62, 1.87, 48.43], [-1.54, 1.87, 48.32], [-12.05, 3.47, 48.58], [-8.4, 3.47, 48.1], [-4.67, 3.47, 48.15], [-3.44, 1.87, 48.04], [-10.32, 1.87, 47.56], [-1.12, 3.46, 46.49], [-7.99, 3.47, 46.12], [-6.83, 1.87, 45.94], [-3.03, 1.87, 45.95], [-12.67, 1.87, 45.6], [-9.83, 3.46, 45.51], [-4.91, 3.47, 45.43], [-11.79, 3.46, 44.95], [-2.59, 1.86, 44.08], [-9.46, 1.86, 43.55], [-4.55, 1.87, 43.5], [-1.73, 3.46, 43.36], [-11.47, 3.47, 43.0], [-7.53, 3.49, 42.96], [-6.39, 1.89, 42.81], [-0.03, 1.87, 42.31], [-3.87, 3.47, 41.56], [-10.84, 3.45, 41.07], [-9.7, 1.85, 40.91], [-5.76, 1.87, 40.87], [-2.17, 1.88, 40.52], [-12.68, 3.47, 40.37], [-7.77, 3.48, 40.33], [-1.31, 3.48, 39.79], [-5.35, 1.86, 38.98], [-12.23, 1.86, 38.44], [-7.32, 1.87, 38.39], [-4.5, 3.46, 38.25], [-0.9, 3.47, 37.89], [-10.3, 3.49, 37.86], [-9.16, 1.89, 37.7], [-2.79, 1.87, 37.21], [-6.64, 3.47, 36.45], [-0.28, 3.45, 35.96], [-12.47, 1.85, 35.8], [-8.53, 1.87, 35.77], [-4.93, 1.88, 35.42], [-2.12, 3.47, 35.27], [-10.54, 3.48, 35.22], [-4.07, 3.48, 34.71], [-8.18, 1.88, 33.86], [-1.73, 1.88, 33.35], [-10.13, 1.89, 33.27], [-7.25, 3.47, 33.24], [-3.68, 3.47, 32.82], [-13.16, 3.47, 32.85], [-12.0, 1.89, 32.66], [-5.59, 1.9, 32.23], [-9.61, 3.47, 31.22], [-3.17, 3.46, 30.77], [-1.92, 1.88, 30.71], [-11.54, 1.87, 30.71], [-7.8, 1.85, 30.25], [-5.06, 3.46, 30.43], [-13.31, 3.47, 30.29], [-6.81, 3.44, 29.64], [-13.1, 5.07, 48.86], [-6.62, 5.06, 48.43], [-1.54, 5.06, 48.32], [-12.05, 0.27, 48.58], [-8.4, 0.27, 48.1], [-4.67, 0.27, 48.15], [-3.44, 5.06, 48.04], [-10.32, 5.06, 47.56], [-1.12, 0.27, 46.49], [-7.99, 0.27, 46.12], [-6.83, 5.06, 45.94], [-3.03, 5.06, 45.95], [-12.67, 5.06, 45.6], [-9.83, 0.27, 45.51], [-4.91, 0.27, 45.43], [-11.79, 0.27, 44.95], [-2.59, 5.06, 44.08], [-9.46, 5.06, 43.55], [-4.55, 5.07, 43.5], [-1.73, 0.27, 43.36], [-11.47, 0.27, 43.0], [-7.53, 0.29, 42.96], [-6.39, 5.09, 42.81], [-0.03, 5.07, 42.31], [-3.87, 0.27, 41.56], [-10.84, 0.26, 41.07], [-9.7, 5.05, 40.91], [-5.76, 5.07, 40.87], [-2.17, 5.07, 40.52], [-12.68, 0.28, 40.37], [-7.77, 0.28, 40.33], [-1.31, 0.28, 39.79], [-5.35, 5.06, 38.98], [-12.23, 5.06, 38.44], [-7.32, 5.07, 38.39], [-4.5, 0.27, 38.25], [-0.9, 0.27, 37.89], [-10.3, 0.29, 37.86], [-9.16, 5.09, 37.7], [-2.79, 5.07, 37.21], [-6.64, 0.27, 36.45], [-0.28, 0.26, 35.96], [-12.47, 5.05, 35.8], [-8.53, 5.07, 35.77], [-4.93, 5.07, 35.42], [-2.12, 0.28, 35.27], [-10.54, 0.28, 35.22], [-4.08, 0.28, 34.69], [-8.18, 5.07, 33.85], [-1.74, 5.06, 33.35], [-10.13, 5.06, 33.29], [-7.31, 0.29, 33.16], [-3.74, 0.28, 32.75], [-13.15, 0.28, 32.85], [-12.0, 5.06, 32.69], [-5.6, 5.04, 32.21], [-9.62, 0.28, 31.33], [-3.1, 0.3, 30.82], [-1.94, 5.08, 30.78], [-11.52, 5.07, 30.75], [-7.78, 5.07, 30.45], [-4.91, 0.28, 29.89], [-13.29, 0.27, 30.35], [-6.89, 0.25, 29.81]], "largest_force_eV_per_A": 0.04}, "notes_on_the_results": {"warnings": ["r²SCAN inverts InGaSb₂'s bands, at least with spin–orbit coupling, so its shifts are those of its p and s levels at Γ, which were told apart once beforehand. Its edges are less sure for that."]}, "run_times": ["structure search with the learned potential PET-MAD and D3 (188 atoms): 686 s on 16 vCPUs (AMD EPYC).", "r²SCAN+rVV10 potentials and edges of a bulk crystal in our DFT code, 2 runs (4 to 16 atoms): 4 to 10 s each on 16 vCPUs (AMD EPYC, Intel Xeon).", "HSE06 band edges of a bulk crystal in our DFT code, 2 runs (4 to 16 atoms): 6 to 8 s each on 16 vCPUs (AMD EPYC).", "r²SCAN+rVV10 relaxation of a slab in our DFT code, 7 runs (60 to 188 atoms): 86 to 1,244 s each on 16 vCPUs (AMD EPYC, Intel Xeon).", "r²SCAN+rVV10 single point of a slab in our DFT code, 7 runs (60 to 188 atoms): 46 to 534 s each on 16 vCPUs (AMD EPYC, Intel Xeon)."]}